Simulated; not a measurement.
{"formula": "Pb2TeO6", "space_group": "P-31c", "property": "orbital make-up of the electronic states", "method": {"name": "r²SCAN, with Löwdin's projections of the states", "program": "our DFT code", "known_error": "In our tests on 61 crystals, our DFT code and VASP agreed within 0.05 eV on a centre and 1 point on a share nine times in ten, but another choice of orbitals often changes a share by 10 to 60% of itself, and typically moves a centre by 0.1 eV, or by 0.3 for an early metal's d and 0.7 for a metal's p."}, "notes": ["Our DFT code projects the states on free atoms' orbitals, made orthogonal by Löwdin's method, and our own script averages over energy, so counts and shares are approximate.", "A shell's centre is the mean energy of the middle 80% of its filled states, over all its element's atoms, and its marks are the means around their 10% and 90% points. Its count includes its share of the bonds, so a formally empty shell has one too.", "What a shell has below the lowest energy that is counted, as in the 2s bands of N, O and F, is left out, so its count can be short.", "Energies are from the valence-band top, and states are counted down to −12 eV, or −17 for Pb 6s and Te 5s. A shell may have gaps between its marks, so its centre is a mean and needn't be a level. Weight in a distant band can pull a mark far out, and the centre too.", "The shares of the highest filled and the lowest empty state are means over any states that are degenerate with them. Those within 0.3 eV can differ, since a flatter band nearby can outweigh that state.", "The rest of the states lies in shells that aren't named, such as most elements' outer s, or in no orbital, as between the atoms.", "These states are calculated without spin–orbit coupling, which would split Pb 6p and Te 5p.", "The remaining notes are on the crystal's structure and ground state.", "The gap in r²SCAN is typically 20 to 30% too narrow, by our tests."], "values": {"filled_shells": {"Pb 6s": {"electrons_per_atom": 1.4, "centre_eV": -6.24, "lower_mark_eV": -8.3, "upper_mark_eV": -1.0}, "Pb 6p": {"electrons_per_atom": 0.8, "centre_eV": -3.82, "lower_mark_eV": -6.1, "upper_mark_eV": -2.1}, "Te 5s": {"electrons_per_atom": 0.7, "centre_eV": -10.01, "lower_mark_eV": -10.7, "upper_mark_eV": -8.4}, "Te 5p": {"electrons_per_atom": 1.3, "centre_eV": -5.57, "lower_mark_eV": -6.3, "upper_mark_eV": -4.3}, "O 2p": {"electrons_per_atom": 4.9, "centre_eV": -2.86, "lower_mark_eV": -6.4, "upper_mark_eV": -1.1}}, "shares_within_0.3_eV_of_the_valence_band_top_percent": {"O 2p": 73, "Pb 6s": 22, "Pb 6p": 1, "the rest": 3}, "shares_within_0.3_eV_of_the_conduction_band_bottom_percent": {"O 2p": 40, "Pb 6s": 28, "Pb 6p": 14, "Te 5s": 6, "the rest": 12}, "shares_of_the_highest_filled_state_percent": {"O 2p": 74, "Pb 6s": 24, "the rest": 2}, "shares_of_the_lowest_empty_state_percent": {"O 2p": 37, "Pb 6s": 27, "Pb 6p": 17, "Te 5s": 6, "the rest": 13}}, "structure": {"cell": {"a": 5.498, "c": 10.56}, "sites": [["Pb", "2b", 0, 0, 0], ["Pb", "2c", "1/3", "2/3", 0.25], ["Te", "2d", "2/3", "1/3", 0.25], ["O", "12i", 0.032, 0.3896, 0.6446]], "relaxed_in": "r²SCAN", "starting_structure": "a guess, made by putting other elements into another crystal's structure, and relaxing or resizing it with learned potentials"}, "ground_state": {"method": "r²SCAN", "program": "our DFT code", "energy_above_hull_meV_per_atom": 0, "magnetic_order": "none"}, "run_times": {"this_property": ["Our DFT code, r²SCAN single point with density of states (18 atoms, 108 k-points, 864-point k-mesh for the density of states): 25 s on 16 vCPUs (Intel Xeon)."]}}